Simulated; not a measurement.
{"series": "Wet etching of Zr(OH)₃–OZr(OH)₃ by HF", "what_changes": "the number of explicit waters", "about": "These values are gathered from the members' own records, and the series may have further members that aren't given here. A pair of members is compared in the methods that have both. The methods disagree on it if two put it in opposite orders, each by more than any stated margin, and it's otherwise too close to tell if one is within that margin. Signs are counted likewise. A percentage is null where the mean size is within the margin. Agreement between methods doesn't show that they're right.", "quantities": [{"quantity": "the free-energy barrier at 25 °C, in kJ/mol, as the largest rise from the separate reactants, their complex or an intermediate", "methods_and_checks": ["Each cluster is a free molecule, whose name gives the bond that breaks after a dash, or as atoms 1 and 2 of its SMILES, and one step's rate isn't a film's etch rate. The functionals' values are def2-TZVPD single points by PySCF 2.15.1, in SMD water unless another continuum is named, on B3LYP-D4's structures, which a learned potential proposed, and with B3LYP-D4's vibrations. Any CCSD(T) is Psi4 1.11's DLPNO, with MP2's correction to the basis limit and ωB97M-V's solvation. The separate reactants are the cluster alone, and the etchant with its waters, each at 1 mol/L but for water, which is pure. Every method's barrier is along the path whose top is the lowest found by ωB97M-V, though it may start from a minimum beside that path, and every method's highest free energy is on that same path, which needn't be the lowest by the other methods. These calculations missed their check against measurements. ωB97M-V's barriers are 13 kJ/mol (17%) off on average for molecules in water, and order 49 of 53 clearly different pairs rightly, but its differences are about as far off as the measured ones are large. Against films' etch rates it's 27 kJ/mol (30%) off for Si, Ge and their compounds, and 44 (54%) too low for metals' oxides. It orders only 24 of 35 clear pairs of films rightly, and wrongly makes nitride faster than silica in dilute HF, and Ge slower than Si in H₂O₂.", "A metal starts with at most four neighbours here, fewer than it has in many solids, and so may react far more easily than its film. Its levels include its uptake of water, which is taken to be fast, so they aren't like for like with a nonmetal's. It can take up only the case's own few waters, which it shares with any second metal, so it may still have too few."], "members": [{"member": "no further water molecules", "note": "Binding first.", "ωB97M-V": 64.6, "PBE0-D3(BJ)": 57.8, "r²SCAN-D4": 55.1, "LC-ωPBE-D3(BJ)": 60.5, "ωB97M-V in C-PCM": 78.2}, {"member": "1 further water molecule", "note": "Binding first. Its record lists a doubt.", "ωB97M-V": 56.5, "PBE0-D3(BJ)": 49.4, "r²SCAN-D4": 55.2, "LC-ωPBE-D3(BJ)": 52.0, "ωB97M-V in C-PCM": 65.1}, {"member": "2 further water molecules", "note": "Binding first.", "ωB97M-V": 56.1, "PBE0-D3(BJ)": 49.0, "r²SCAN-D4": 49.4, "LC-ωPBE-D3(BJ)": 50.0, "ωB97M-V in C-PCM": 73.6}, {"member": "3 further water molecules", "note": "Binding first.", "ωB97M-V": 55.1, "PBE0-D3(BJ)": 45.0, "r²SCAN-D4": 47.5, "LC-ωPBE-D3(BJ)": 54.1, "ωB97M-V in C-PCM": 66.2}, {"member": "4 further water molecules", "note": "Binding first.", "ωB97M-V": 55.9, "PBE0-D3(BJ)": 47.1, "r²SCAN-D4": 46.6, "LC-ωPBE-D3(BJ)": 52.3, "ωB97M-V in C-PCM": 67.3}, {"member": "6 further water molecules", "note": "Binding first. Its record lists a doubt.", "ωB97M-V": 46.4, "PBE0-D3(BJ)": 38.5, "r²SCAN-D4": 40.5, "LC-ωPBE-D3(BJ)": 46.3, "ωB97M-V in C-PCM": 66.6}], "agreement": {"margin": 4.0, "all methods": {"on_each_member's_sign": {"agree": 6, "disagree": 0}, "on_each_pair's_order": {"agree": 4, "disagree": 2, "too_close_to_tell": 9}}, "PBE0-D3(BJ) against ωB97M-V": {"on_each_member's_sign": {"agree": 6, "disagree": 0}, "on_each_pair's_order": {"agree": 9, "disagree": 0, "too_close_to_tell": 6}, "mean_difference": -7.97, "mean_absolute_difference_as_percent_of_the_mean_size": 14.3, "mean_absolute_difference_in_changes_between_members_as_percent_of_their_mean_size": 23.5}, "r²SCAN-D4 against ωB97M-V": {"on_each_member's_sign": {"agree": 6, "disagree": 0}, "on_each_pair's_order": {"agree": 8, "disagree": 0, "too_close_to_tell": 7}, "mean_difference": -6.72, "mean_absolute_difference_as_percent_of_the_mean_size": 12.0, "mean_absolute_difference_in_changes_between_members_as_percent_of_their_mean_size": 54.6}, "LC-ωPBE-D3(BJ) against ωB97M-V": {"on_each_member's_sign": {"agree": 6, "disagree": 0}, "on_each_pair's_order": {"agree": 8, "disagree": 0, "too_close_to_tell": 7}, "mean_difference": -3.23, "mean_absolute_difference_as_percent_of_the_mean_size": 5.8, "mean_absolute_difference_in_changes_between_members_as_percent_of_their_mean_size": 43.0}, "ωB97M-V in C-PCM against ωB97M-V": {"on_each_member's_sign": {"agree": 6, "disagree": 0}, "on_each_pair's_order": {"agree": 6, "disagree": 0, "too_close_to_tell": 9}, "mean_difference": 13.7, "mean_absolute_difference_as_percent_of_the_mean_size": 24.6, "mean_absolute_difference_in_changes_between_members_as_percent_of_their_mean_size": 83.2}}}, {"quantity": "the path's highest free energy above the separate reactants at 25 °C, in kJ/mol", "methods_and_checks": ["Each cluster is a free molecule, whose name gives the bond that breaks after a dash, or as atoms 1 and 2 of its SMILES, and one step's rate isn't a film's etch rate. The functionals' values are def2-TZVPD single points by PySCF 2.15.1, in SMD water unless another continuum is named, on B3LYP-D4's structures, which a learned potential proposed, and with B3LYP-D4's vibrations. Any CCSD(T) is Psi4 1.11's DLPNO, with MP2's correction to the basis limit and ωB97M-V's solvation. The separate reactants are the cluster alone, and the etchant with its waters, each at 1 mol/L but for water, which is pure. Every method's barrier is along the path whose top is the lowest found by ωB97M-V, though it may start from a minimum beside that path, and every method's highest free energy is on that same path, which needn't be the lowest by the other methods. These calculations missed their check against measurements. ωB97M-V's barriers are 13 kJ/mol (17%) off on average for molecules in water, and order 49 of 53 clearly different pairs rightly, but its differences are about as far off as the measured ones are large. Against films' etch rates it's 27 kJ/mol (30%) off for Si, Ge and their compounds, and 44 (54%) too low for metals' oxides. It orders only 24 of 35 clear pairs of films rightly, and wrongly makes nitride faster than silica in dilute HF, and Ge slower than Si in H₂O₂.", "A metal starts with at most four neighbours here, fewer than it has in many solids, and so may react far more easily than its film. Its levels include its uptake of water, which is taken to be fast, so they aren't like for like with a nonmetal's. It can take up only the case's own few waters, which it shares with any second metal, so it may still have too few."], "members": [{"member": "no further water molecules", "ωB97M-V": -10.9, "PBE0-D3(BJ)": -13.0, "r²SCAN-D4": -17.7, "LC-ωPBE-D3(BJ)": -12.4, "ωB97M-V in C-PCM": -5.6}, {"member": "1 further water molecule", "ωB97M-V": -11.1, "PBE0-D3(BJ)": -5.4, "r²SCAN-D4": -16.1, "LC-ωPBE-D3(BJ)": -8.4, "ωB97M-V in C-PCM": -20.7}, {"member": "2 further water molecules", "ωB97M-V": -29.1, "PBE0-D3(BJ)": -16.2, "r²SCAN-D4": -32.3, "LC-ωPBE-D3(BJ)": -25.5, "ωB97M-V in C-PCM": -47.7}, {"member": "3 further water molecules", "ωB97M-V": -56.0, "PBE0-D3(BJ)": -28.1, "r²SCAN-D4": -50.2, "LC-ωPBE-D3(BJ)": -51.3}, {"member": "4 further water molecules", "ωB97M-V": -61.9, "PBE0-D3(BJ)": -39.7, "r²SCAN-D4": -63.1, "LC-ωPBE-D3(BJ)": -55.7, "ωB97M-V in C-PCM": -91.4}, {"member": "6 further water molecules", "ωB97M-V": -82.8, "PBE0-D3(BJ)": -45.9, "r²SCAN-D4": -75.3, "LC-ωPBE-D3(BJ)": -71.6, "ωB97M-V in C-PCM": -122.1}]}]}